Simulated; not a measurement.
{"material": "P2₁/c MoO₂(10-1) on P6₃mc AlN(11-20)", "family": "metals on semiconductors and insulators", "design": {"substrate": "AlN", "film": "MoO2", "fit": 1}, "method": "One abrupt interface between two stoichiometric slabs in vacuum, at 0 K, with the film strained to the substrate. Indices are on the axes of each space group's standard setting. Each crystal was relaxed beforehand in r²SCAN+rVV10 in VASP. The learned potential PET-MAD ranked its faces and endings, and with D3 chose the arrangement, and but for magnetic metals and some other magnets set the film's thinning and inner displacements and each slab's far face, which DFT holds as they are. r²SCAN+rVV10 in our DFT code (PAW, 480 eV, dipole correction) relaxed up to 6 Å on each side of the interface, and the same atoms of each slab alone, for up to three pairs of endings. The values are those of the pair with the highest work of separation less the cost of its two cuts, which is the potential's less what the bare slabs gain in DFT. Band edges are those of the unstrained bulk crystals in HSE06, plus any spin–orbit shift from r²SCAN in VASP, lined up by the atoms' potentials in each slab's middle, and followed to the interface along any field there.", "check_against_measurements": {"summary": "The barriers were compared with published measurements on 249 pairs, whatever face was measured and with a pair's two barriers related by its measured gap, and were 0.45 eV off for electrons and 0.53 for holes (root mean square), with the largest misses on wide gaps. Their differences between two substrates under one metal beat predicting none, though for electrons only narrowly without the gaps of over 5 eV, but those between two metals on one substrate didn't: they were 0.44 eV off against 0.38, though 70% of those measured at 0.2 eV or more had the right sign. The works were compared with those of 62 pairs, mostly from liquid drops on ceramics or glass and then raised by 28% (the median by which the solid metals' calculated surface energies exceed their liquids' measured surface tensions), and were 0.76 J/m² too high on average, most of all on nitrides, SiC and diamond, and their differences were worse than predicting none (1.04 against 0.54 J/m²). The dipole is unchecked. Where two metals' barriers were calculated to differ by 0.65 eV or more, the measured difference was typically a third of that, so a ranking of metals is the calculation's, and may not hold in real contacts. The 25 electron barriers that were calculated at 0.6 eV or less, with 1.5 eV or more for holes, were 0.5 eV too low on average. About a fifth of the library was added after this comparison: most of its magnets, ordered alloys and semimetals, every crystal of over 24 atoms, and those with Pr, Nd or a noble gas. Eleven electron barriers with those metals, seven of them Cr's, were then 0.77 eV off, or 0.43 without Cr on BN, which was 2.2 eV too low. Three more were stopped unfinished.", "properties": {"electron barrier": {"bar": "missed, with an error in a change of substrate of 0.63 eV, against a bar of 0.40 and 1.31 for predicting no change", "least_change_taken_as_resolved": "0.65 eV"}, "hole barrier": {"bar": "missed, with an error in a change of substrate of 0.80 eV, against a bar of 0.40 and 1.71 for predicting no change", "least_change_taken_as_resolved": "0.8 eV"}}, "failed": {"a barrier's change between two metals on one substrate": "an error of 0.44 eV, against a bar of 0.40 and 0.38 for predicting no change", "work of separation": "an error in a change of 1.04 J/m², against a bar of 0.45 and 0.54 for predicting no change"}}, "known_limit": "Against measurements of liquid metals on crystals with a gap, this method's works of separation did worse than predicting no change. They are those of ideal, clean faces, and can be many times the measured ones, above all on diamond, SiC and nitrides.", "warnings": ["MoO₂ is taken to have no magnetic order, and so has no spin here, whether or not r²SCAN would give it a moment.", "Nothing tests how far the two crystals would react in time, or whether this interface could be grown. Other faces, endings or oxygen contents can give very different values."], "caution": "Some of these results are doubtful; see the notes after them.", "substrate": {"formula": "AlN", "space_group": "P6_3mc", "lattice_lengths_A": [3.102, 3.102, 4.972], "face": "(11-20)", "cells_in_the_ending": 1, "outer_planes_before_relaxing": "Al₂N₂, Al₂N₂ at 1.6 Å", "on_the_relaxed_bare_face": "each element's outermost atom lies at a depth of 0.0 Å for N and 0.2 Å for Al", "hse06_gap_eV": 5.64, "r2scan_rvv10_gap_without_spin_orbit_coupling_eV": 4.88, "spin_orbit_coupling_included": false, "bare_ionisation_energy_eV": 6.84, "bare_electron_affinity_eV": 1.2}, "film": {"formula": "MoO2", "space_group": "P2_1/c", "lattice_lengths_A": [5.534, 4.865, 5.636], "face": "(10-1)", "cells_in_the_ending": 1, "outer_planes_before_relaxing": "O₂, Mo₂ at 1.1 Å, O₂ at 2.2 Å, O₂ at 2.5 Å (the cut goes through a plane of O₃, and leaves it partly filled, with O₂)", "on_the_relaxed_bare_face": "each element's outermost atom lies at a depth of 0.0 Å for O and 1.3 Å for Mo", "note": "The lattice lengths are the unstrained crystal's, and the bare levels the strained film's.", "bare_work_function_eV": 6.28}, "fit": "1 cell of MoO₂(10-1) on 1 of AlN(11-20), with [010] along [0001], in 26.7 Å² and 78 atoms; the film is strained by +2.2% and −3.5% in the plane and +0.3% along its normal", "values": {"electron_barrier_eV": 3.49, "hole_barrier_eV": 2.16, "work_of_separation_J_per_m2": 2.05, "shortest_distance_across_A": 1.75, "interface_dipole_eV": 1.6}, "standard_errors": {}, "definitions": {"electron_barrier_eV": "The substrate's conduction edge less the Fermi level.", "hole_barrier_eV": "The Fermi level less the substrate's valence edge.", "work_of_separation_J_per_m2": "The energy to part the interface into two relaxed slabs, with the film still strained.", "shortest_distance_across_A": "The shortest distance between an atom of the substrate and one of the film.", "interface_dipole_eV": "How far joining raises the film's levels against the substrate's, from where a common vacuum level puts them."}, "search": ["the learned potential PET-MAD, with D3's dispersion, relaxed 32 placings, and has a work of separation of 1.64 J/m² for this one", "AlN ends, before relaxing and in one cell of its face, in Al₂N₂, Al₂N₂ at 1.6 Å", "MoO₂ ends, before relaxing and in one cell of its face, in O₂, Mo₂ at 1.1 Å, O₂ at 2.2 Å, O₂ at 2.5 Å (the cut goes through a plane of O₃, and leaves it partly filled, with O₂)"], "other_endings": [], "bonding": "shortest distance across 1.75 Å (O–Al, the film's atom first); contacts within 1.17 times their covalent radii and 0.7 Å of both atoms' shortest: O–Al 7.5 per nm² at 1.75–1.77 Å, Mo–N 3.7 per nm² at 2.19 Å", "structure": {"cell_A": [[4.972, 0.0, 0.0], [0.0, 5.372, 0.0], [0.0, 0.0, 44.8]], "symbols": "Al Al N N Al Al N N Al Al N N Al Al N N Al Al N N Al Al N N Al Al N N Al Al N N Al Al N N Al Al N N Al Al N N Al Al N N O O Mo Mo O O O O Mo Mo O O O O Mo Mo O O O O Mo Mo O O O O Mo Mo O O", "substrate_atoms": 48, "positions_from_the_learned_potential_A": [[4.87, 0.73, 7.4], [2.38, 4.64, 7.4], [3.11, 0.9, 7.23], [0.62, 4.48, 7.23], [0.0, 3.57, 8.71], [2.49, 1.8, 8.72], [3.08, 3.58, 8.75], [0.59, 1.79, 8.75], [4.96, 0.89, 10.33], [2.48, 4.48, 10.33], [3.06, 0.91, 10.31], [0.58, 4.47, 10.31], [4.96, 3.58, 11.86], [2.48, 1.79, 11.86], [3.07, 3.58, 11.86], [0.58, 1.79, 11.86], [4.96, 0.9, 13.41], [2.48, 4.48, 13.41], [3.07, 0.9, 13.41], [0.58, 4.48, 13.41], [4.96, 3.58, 14.96], [2.48, 1.79, 14.96], [3.07, 3.58, 14.96], [0.58, 1.79, 14.96], [4.96, 0.9, 16.51], [2.48, 4.48, 16.51], [3.07, 0.9, 16.51], [0.58, 4.48, 16.51], [4.96, 3.58, 18.06], [2.48, 1.79, 18.06], [3.07, 3.58, 18.06], [0.58, 1.79, 18.06], [4.96, 0.9, 19.62], [2.48, 4.48, 19.61], [3.07, 0.89, 19.62], [0.59, 4.49, 19.58], [4.96, 3.59, 21.1], [2.48, 1.78, 21.17], [3.07, 3.57, 21.15], [0.57, 1.8, 21.19], [4.94, 0.9, 22.76], [2.5, 4.43, 22.76], [3.05, 0.85, 22.72], [0.62, 4.52, 22.6], [4.92, 3.57, 23.96], [2.42, 1.77, 24.23], [3.12, 3.45, 24.24], [0.55, 1.84, 24.36], [4.64, 1.16, 37.57], [4.87, 3.79, 37.4], [4.52, 5.23, 36.19], [4.56, 2.4, 36.11], [3.39, 3.82, 35.33], [3.32, 1.12, 35.25], [0.93, 5.16, 34.97], [0.98, 2.43, 34.87], [2.03, 3.92, 33.81], [1.98, 0.98, 33.72], [3.03, 2.46, 32.82], [3.13, 5.11, 32.7], [0.62, 3.79, 32.52], [0.54, 1.05, 32.4], [4.48, 2.55, 31.43], [4.54, 4.97, 31.3], [3.51, 1.1, 30.35], [3.41, 3.73, 30.25], [0.96, 2.38, 30.12], [1.03, 5.08, 29.96], [2.08, 1.19, 29.02], [1.96, 3.57, 28.9], [2.98, 5.05, 27.95], [3.08, 2.4, 27.78], [0.68, 1.11, 27.53], [0.43, 3.67, 27.7], [4.43, 5.25, 26.74], [4.56, 2.26, 26.28], [0.41, 4.42, 25.43], [3.21, 0.94, 25.61]], "relaxed_positions_A": [[4.87, 0.73, 7.4], [2.38, 4.64, 7.4], [3.11, 0.9, 7.23], [0.62, 4.48, 7.23], [0.0, 3.57, 8.71], [2.49, 1.8, 8.72], [3.08, 3.58, 8.75], [0.59, 1.79, 8.75], [4.96, 0.89, 10.33], [2.48, 4.48, 10.33], [3.06, 0.91, 10.31], [0.58, 4.47, 10.31], [4.96, 3.58, 11.86], [2.48, 1.79, 11.86], [3.07, 3.58, 11.86], [0.58, 1.79, 11.86], [4.96, 0.9, 13.41], [2.48, 4.48, 13.41], [3.07, 0.9, 13.41], [0.58, 4.48, 13.41], [4.96, 3.58, 14.96], [2.48, 1.79, 14.96], [3.07, 3.58, 14.96], [0.58, 1.79, 14.96], [4.96, 0.9, 16.51], [2.48, 4.48, 16.51], [3.07, 0.9, 16.51], [0.58, 4.48, 16.51], [4.96, 3.58, 18.06], [2.48, 1.79, 18.06], [3.07, 3.58, 18.06], [0.58, 1.79, 18.06], [4.97, 0.9, 19.63], [2.48, 4.48, 19.62], [3.07, 0.9, 19.62], [0.58, 4.49, 19.59], [4.96, 3.59, 21.11], [2.48, 1.79, 21.18], [3.07, 3.58, 21.18], [0.57, 1.8, 21.2], [4.95, 0.91, 22.78], [2.5, 4.46, 22.78], [3.05, 0.88, 22.73], [0.62, 4.52, 22.6], [4.96, 3.59, 24.02], [2.4, 1.8, 24.24], [3.15, 3.48, 24.29], [0.55, 1.87, 24.39], [4.54, 1.02, 37.51], [4.77, 3.64, 37.35], [4.42, 5.09, 36.14], [4.46, 2.26, 36.06], [3.29, 3.68, 35.27], [3.22, 0.98, 35.2], [0.83, 5.02, 34.91], [0.88, 2.28, 34.82], [1.93, 3.77, 33.76], [1.88, 0.83, 33.66], [2.93, 2.32, 32.76], [3.03, 4.96, 32.64], [0.52, 3.64, 32.46], [0.45, 0.91, 32.35], [4.38, 2.4, 31.38], [4.44, 4.83, 31.25], [3.4, 0.95, 30.32], [3.3, 3.58, 30.2], [0.82, 2.25, 30.05], [0.92, 4.9, 29.9], [1.96, 1.03, 28.96], [1.88, 3.42, 28.84], [2.91, 4.89, 27.9], [3.03, 2.23, 27.78], [0.56, 0.93, 27.56], [0.41, 3.5, 27.5], [4.35, 5.1, 26.61], [4.5, 2.09, 26.32], [0.52, 4.69, 25.28], [3.14, 0.89, 25.57]], "largest_force_eV_per_A": 0.068}, "notes_on_the_results": {"warnings": ["The joined cell has rearranged, moving an atom of O in MoO₂ by 2.4 Å, and another search could end elsewhere.", "The crystals have begun to react or mix, and the values include that. These atoms have lost at least half of their shortest bonds to their own crystal, and are bonded to the other: 1 O of MoO₂ (from Mo to Al)."]}, "run_times": ["structure search with the learned potential PET-MAD and D3 (78 atoms): 263 s on 16 vCPUs (AMD EPYC).", "r²SCAN+rVV10 potentials and edges of a bulk crystal in our DFT code (4 atoms): 4 s on 16 vCPUs (AMD EPYC).", "HSE06 band edges of a bulk crystal in our DFT code (4 atoms): 8 s on 16 vCPUs (Intel Xeon).", "r²SCAN+rVV10 relaxation of a slab in our DFT code, 3 runs (30 to 78 atoms): 28 to 327 s each on 16 vCPUs (AMD EPYC).", "r²SCAN+rVV10 single point of a slab in our DFT code, 3 runs (30 to 78 atoms): 19 to 105 s each on 16 vCPUs (AMD EPYC)."]}